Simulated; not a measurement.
{"series": "Ordered monolayers: R–COOH → RCOO* + ½ H₂; bare Cu(110); 3.19 molecules per nm²", "what_changes": "the tail", "about": "These values are gathered from the members' own records, and the series may have further members that aren't given here. A pair of members is compared in the methods that have both. The methods disagree on it if two put it in opposite orders, each by more than any stated margin, and it's otherwise too close to tell if one is within that margin. Signs are counted likewise. A percentage is null where the mean size is within the margin. Agreement between methods doesn't show that they're right.", "quantities": [{"quantity": "the energy of the equation, per molecule, in eV", "methods_and_checks": ["Plane-wave PAW DFT in VASP 6.6.1, at 0 K with no vibrations. rev-vdW-DF2 relaxed the structures, and r²SCAN+rVV10, optB88-vdW and BEEF-vdW are single points on those. This slab is thin: in single points with six more planes, two layers bound about 0.05 eV (2 to 5%) more weakly, and their changes of work function were up to 0.1 eV more negative, which is a third of the smaller. These calculations missed our marks against measured monolayers, as their changes of work function are off by 69 to 87%, mostly too negative, and their energies are unchecked. A second, harder search of 55 random layers found a packing over 0.1 eV lower for 3 of them, by up to 0.3 eV (16%). It moved their changes of work function, which depend strongly on the packing, by about 0.14 eV (12%) on average, and by up to 1.6 eV."], "members": [{"member": "R = phenyl", "note": "A ring has leant over, and binds the metal through its own carbons, so its values are unlike an upright layer's, which in BEEF-vdW is often the lower.", "rev-vdW-DF2": -1.36, "r²SCAN+rVV10": -1.8, "optB88-vdW": -1.54, "BEEF-vdW": -0.78}, {"member": "R = 1H,1H,2H,2H-perfluorodecyl", "rev-vdW-DF2": -1.67, "r²SCAN+rVV10": -2.17, "optB88-vdW": -2.2, "BEEF-vdW": -1.6}], "agreement": {"margin": 0.1, "all methods": {"on_each_member's_sign": {"agree": 2, "disagree": 0}, "on_each_pair's_order": {"agree": 1, "disagree": 0}}, "r²SCAN+rVV10 against rev-vdW-DF2": {"on_each_member's_sign": {"agree": 2, "disagree": 0}, "on_each_pair's_order": {"agree": 1, "disagree": 0}, "mean_difference": -0.47, "mean_absolute_difference_as_percent_of_the_mean_size": 31.0, "mean_absolute_difference_in_changes_between_members_as_percent_of_their_mean_size": 19.4}, "optB88-vdW against rev-vdW-DF2": {"on_each_member's_sign": {"agree": 2, "disagree": 0}, "on_each_pair's_order": {"agree": 1, "disagree": 0}, "mean_difference": -0.355, "mean_absolute_difference_as_percent_of_the_mean_size": 23.4, "mean_absolute_difference_in_changes_between_members_as_percent_of_their_mean_size": 112.9}, "BEEF-vdW against rev-vdW-DF2": {"on_each_member's_sign": {"agree": 2, "disagree": 0}, "on_each_pair's_order": {"agree": 1, "disagree": 0}, "mean_difference": 0.325, "mean_absolute_difference_as_percent_of_the_mean_size": 21.5, "mean_absolute_difference_in_changes_between_members_as_percent_of_their_mean_size": 164.5}}}, {"quantity": "the change of work function, in eV", "methods_and_checks": ["Plane-wave PAW DFT in VASP 6.6.1, at 0 K with no vibrations. rev-vdW-DF2 relaxed the structures, and r²SCAN+rVV10, optB88-vdW and BEEF-vdW are single points on those. This slab is thin: in single points with six more planes, two layers bound about 0.05 eV (2 to 5%) more weakly, and their changes of work function were up to 0.1 eV more negative, which is a third of the smaller. These calculations missed our marks against measured monolayers, as their changes of work function are off by 69 to 87%, mostly too negative, and their energies are unchecked. A second, harder search of 55 random layers found a packing over 0.1 eV lower for 3 of them, by up to 0.3 eV (16%). It moved their changes of work function, which depend strongly on the packing, by about 0.14 eV (12%) on average, and by up to 1.6 eV."], "members": [{"member": "R = phenyl", "note": "A ring has leant over, and binds the metal through its own carbons, so its values are unlike an upright layer's, which in BEEF-vdW is often the lower.", "rev-vdW-DF2": -0.54, "r²SCAN+rVV10": -0.53, "optB88-vdW": -0.53, "BEEF-vdW": -0.41}, {"member": "R = 1H,1H,2H,2H-perfluorodecyl", "rev-vdW-DF2": 1.23, "r²SCAN+rVV10": 1.26, "optB88-vdW": 1.26, "BEEF-vdW": 1.4}], "agreement": {"margin": 0.3, "all methods": {"on_each_member's_sign": {"agree": 2, "disagree": 0}, "on_each_pair's_order": {"agree": 1, "disagree": 0}}, "r²SCAN+rVV10 against rev-vdW-DF2": {"on_each_member's_sign": {"agree": 2, "disagree": 0}, "on_each_pair's_order": {"agree": 1, "disagree": 0}, "mean_difference": 0.02, "mean_absolute_difference_as_percent_of_the_mean_size": 2.3, "mean_absolute_difference_in_changes_between_members_as_percent_of_their_mean_size": 1.1}, "optB88-vdW against rev-vdW-DF2": {"on_each_member's_sign": {"agree": 2, "disagree": 0}, "on_each_pair's_order": {"agree": 1, "disagree": 0}, "mean_difference": 0.02, "mean_absolute_difference_as_percent_of_the_mean_size": 2.3, "mean_absolute_difference_in_changes_between_members_as_percent_of_their_mean_size": 1.1}, "BEEF-vdW against rev-vdW-DF2": {"on_each_member's_sign": {"agree": 2, "disagree": 0}, "on_each_pair's_order": {"agree": 1, "disagree": 0}, "mean_difference": 0.15, "mean_absolute_difference_as_percent_of_the_mean_size": 16.9, "mean_absolute_difference_in_changes_between_members_as_percent_of_their_mean_size": 2.3}}}]}